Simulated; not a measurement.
{"property": "how strain changes a point defect's energies", "host": "zinc-blende GaAs", "formula": "GaAs", "defect": "an interstitial Rh", "symbol": "Rh_i", "method": "Plane-wave PAW DFT, in a supercell of 256 sites with one k-point away from Γ, Gaussian smearing of 0.01 eV and no symmetry, at 0 K and without vibrations, dispersion or spin–orbit coupling. Each charge starts from its own lowest site, structure and spin, which a search of many sites, rebonded shapes and random moves had found in r²SCAN and HSE06, without strain. HSE06 relaxed the atoms to 0.005 eV/Å without strain, and to 0.01 at each strain of the series. DD-r²SCAN and r²SCAN each moved the atoms again, without strain. Each method has its own lattice and elastic constants, and its cutoff's middle is 390 eV in HSE06, 450 eV in DD-r²SCAN and 450 eV in r²SCAN. DD-r²SCAN is a dielectric-dependent global hybrid on r²SCAN, whose 8.6% of exact exchange is the inverse of r²SCAN's optical permittivity. G₀W₀ gives only the slope of the host's gap, on r²SCAN's orbitals and lattice and among 6×6×6 k-points, and warned that its gap or screening isn't converged. Each relaxed cell was searched for lower electronic states, with an open shell's net spin held. A strained one starts from the unstrained structure and magnetic order, so another form may come lower under strain. Dipoles come from the stress less the perfect supercell's, averaged over the defect's own symmetry. Charged formation energies have Kumagai and Oba's correction, with r²SCAN's static permittivity and its slope in the strain. Their dipoles take the band edge's own slope, in place of the program's estimated offset.", "known_error": "Against measurements, and as a share of their mean size, HSE06 missed the volumes of 12 dopants in Si, Ge, GaAs and diamond by 20% on average, the pressure shifts of 16 levels in Si, Ge, GaAs and InP by 19%, and the traceless dipoles of 6 defects in Si and diamond by 26%, with every clear sign right. Most of those levels' shifts are largely the band's own. No other host was checked, and so no oxide or nitride.", "definitions": "Strain and stress are positive in tension. The conventional cell's a lies along x and its b in the plane of x and y, and tensors are listed as xx, yy, zz, yz, xz and xy. The elastic dipole is minus the formation energy's slope in the strain, with the atoms' chemical potentials fixed. The relaxation volume is that energy's slope in the pressure, where 1 Å³ is 6.24 meV/GPa. It's the crystal's change of volume at a fixed number of sites. An atom's listed neighbours are only its nearest, and may leave out bonds that are over about a tenth longer. A charged defect's values depend on where its electrons go, and have the Fermi level tied to the valence band's top unless they name the conduction band. Where a strain splits either edge, dipoles and slopes take its mean, while the series takes the highest valence state and the lowest conduction one. Under biaxial strain the crystal is a film on the named plane with a free face, and under uniaxial stress a bar along the named direction with free sides, both by linear elasticity. Slopes are for the printed orientation under each equivalent plane or direction. The series takes at each sign the one that lowers the energy most, as if the defect could turn. Each charge is oriented and turned by itself, so the difference of two charges' printed slopes needn't be a level's.", "notes": [], "host_crystal": {"space_group": "F-43m", "a_b_c_Å": {"HSE06": [5.684, 5.684, 5.684], "DD-r²SCAN": [5.658, 5.658, 5.658], "r²SCAN": [5.668, 5.668, 5.668]}, "volume_per_atom_Å3": {"HSE06": 22.95, "DD-r²SCAN": 22.64, "r²SCAN": 22.76}, "bulk_modulus_GPa": {"HSE06": 72, "DD-r²SCAN": 75, "r²SCAN": 72}, "elastic_constants_in_HSE06_GPa": {"C11": 117, "C12": 50, "C44": 60}, "band_gap_eV": {"HSE06": 1.28, "DD-r²SCAN": 1.4, "r²SCAN": 0.96}, "gap_under_pressure_meV_per_GPa": {"HSE06": 117.0, "DD-r²SCAN": 113.9, "r²SCAN": 110.7, "G₀W₀": 123.9}, "dipole_to_add_per_unit_charge_for_the_conduction_band_in_HSE06_eV": [8.4, 8.4, 8.4, 0.0, 0.0, 0.0]}, "states": [{"charge": 1, "net_spin_μB": 2, "structure_in_HSE06": {"point_group_within_0.04_Å": "-43m", "in_words": "One Rh lies between the sites, with 4 Ga at 2.60 Å and 6 As at 2.85 Å. The largest moments, in μB, are 1.22 on Rh.", "nearest_atoms_Å": ["Rh 0.00 0.00 0.00", "Ga -1.50 -1.50 -1.50", "Ga 1.50 1.50 -1.50", "Ga -1.50 1.50 1.50", "Ga 1.50 -1.50 1.50", "As 0.00 0.00 2.85", "As 0.00 0.00 -2.85", "As 0.00 -2.85 0.00", "As -2.85 0.00 0.00", "As 0.00 2.85 0.00", "As 2.85 0.00 0.00"]}, "Bader_charges_and_volumes_in_HSE06": "Rh -0.06 e and 18.3 Å³; the perfect host's As -0.82 e and 29.4 Å³; the perfect host's Ga +0.82 e and 16.5 Å³", "elastic_dipole_eV": {"HSE06": [4.5, 4.5, 4.5, 0.0, 0.0, 0.0], "DD-r²SCAN": [4.9, 4.9, 4.9, 0.0, 0.0, 0.0], "r²SCAN": [4.8, 4.8, 4.8, 0.0, 0.0, 0.0]}, "relaxation_volume_Å3": {"HSE06": 9.9, "DD-r²SCAN": 10.4, "r²SCAN": 10.6}, "relaxation_volume_with_the_Fermi_level_at_the_conduction_band_Å3": {"HSE06": 28.7, "DD-r²SCAN": 28.7, "r²SCAN": 28.3}, "slopes_of_the_formation_energy": {"meV_per_%_of_biaxial_strain": {"(0 0 1), (0 1 0), (1 0 0)": {"HSE06": -51, "DD-r²SCAN": -56, "r²SCAN": -55}}, "meV_per_%_of_strain_under_uniaxial_stress": {"[1 1 0], [1 -1 0], [1 0 -1], [0 1 1], [0 1 -1], [1 0 1]": {"HSE06": -25, "DD-r²SCAN": -27, "r²SCAN": -27}}}}, {"charge": 0, "net_spin_μB": 1, "structure_in_HSE06": {"point_group_within_0.04_Å": "mm2", "in_words": "One Rh lies between the sites, with 4 Ga at 2.49 to 2.61 Å and 5 As at 2.72 to 2.83 Å. The largest moments, in μB, are 0.70 on Rh.", "nearest_atoms_Å": ["Rh 0.00 0.00 0.00", "Ga 1.49 1.33 -1.49", "Ga -1.49 1.33 1.49", "Ga -1.39 -1.72 -1.39", "Ga 1.39 -1.72 1.39", "As 0.00 2.72 0.00", "As -0.02 -0.22 2.83", "As 0.02 -0.22 -2.83", "As -2.83 -0.22 0.02", "As 2.83 -0.22 -0.02"]}, "Bader_charges_and_volumes_in_HSE06": "Rh -0.28 e and 18.7 Å³", "elastic_dipole_eV": {"HSE06": [2.7, 7.4, 2.7, 0.0, -1.0, 0.0], "DD-r²SCAN": [3.0, 8.0, 3.0, 0.0, -1.2, 0.0], "r²SCAN": [3.0, 8.0, 3.0, 0.0, -1.2, 0.0]}, "relaxation_volume_Å3": {"HSE06": 9.4, "DD-r²SCAN": 10.0, "r²SCAN": 10.3}, "slopes_of_the_formation_energy": {"meV_per_%_of_biaxial_strain": {"(0 0 1), (1 0 0)": {"HSE06": -78, "DD-r²SCAN": -85, "r²SCAN": -84}, "(0 1 0)": {"HSE06": 10, "DD-r²SCAN": 8, "r²SCAN": 9}}, "meV_per_%_of_strain_under_uniaxial_stress": {"[1 1 0], [1 -1 0], [0 1 1], [0 1 -1]": {"HSE06": -38, "DD-r²SCAN": -42, "r²SCAN": -41}, "[1 0 -1]": {"HSE06": -5, "DD-r²SCAN": -8, "r²SCAN": -8}, "[1 0 1]": {"HSE06": 15, "DD-r²SCAN": 16, "r²SCAN": 17}}}}, {"charge": -1, "net_spin_μB": 0, "structure_in_HSE06": {"point_group_within_0.04_Å": "3m", "in_words": "One Rh lies between the sites, with 3 Ga at 2.47 Å and 3 As at 2.48 Å.", "nearest_atoms_Å": ["Rh 0.00 0.00 0.00", "Ga 2.39 0.44 -0.44", "Ga -0.44 -2.39 -0.44", "As 1.01 -1.01 -2.02", "Ga -0.44 0.44 2.39", "As -2.02 -1.01 1.01", "As 1.01 2.02 1.01"]}, "Bader_charges_and_volumes_in_HSE06": "Rh -0.58 e and 20.2 Å³", "elastic_dipole_eV": {"HSE06": [4.8, 4.8, 4.8, -0.3, 0.3, -0.3], "DD-r²SCAN": [5.2, 5.2, 5.2, -0.2, 0.2, -0.2], "r²SCAN": [5.2, 5.2, 5.2, -0.2, 0.2, -0.2]}, "relaxation_volume_Å3": {"HSE06": 10.7, "DD-r²SCAN": 11.1, "r²SCAN": 11.4}, "relaxation_volume_with_the_Fermi_level_at_the_conduction_band_Å3": {"HSE06": -8.1, "DD-r²SCAN": -7.1, "r²SCAN": -6.3}, "slopes_of_the_formation_energy": {"meV_per_%_of_biaxial_strain": {"(0 0 1), (0 1 0), (1 0 0)": {"HSE06": -55, "DD-r²SCAN": -60, "r²SCAN": -59}}, "meV_per_%_of_strain_under_uniaxial_stress": {"[1 1 0], [1 0 -1], [0 1 1]": {"HSE06": -24, "DD-r²SCAN": -27, "r²SCAN": -27}, "[1 -1 0], [0 1 -1], [1 0 1]": {"HSE06": -30, "DD-r²SCAN": -32, "r²SCAN": -31}}}}], "levels": [{"transition": "(+1/0)", "above_the_valence_band_eV": {"HSE06": 0.78, "DD-r²SCAN": 0.81, "r²SCAN": 0.59}, "growth_of_its_distance_from_the_valence_band_meV_per_GPa": {"HSE06": -3, "DD-r²SCAN": -2, "r²SCAN": -2}, "growth_of_its_distance_from_the_conduction_band_meV_per_GPa": {"HSE06": 120, "DD-r²SCAN": 116, "r²SCAN": 113}}, {"transition": "(0/-1)", "above_the_valence_band_eV": {"HSE06": 1.03, "DD-r²SCAN": 0.98, "r²SCAN": 0.73}, "growth_of_its_distance_from_the_valence_band_meV_per_GPa": {"HSE06": 8, "DD-r²SCAN": 7, "r²SCAN": 7}, "growth_of_its_distance_from_the_conduction_band_meV_per_GPa": {"HSE06": 109, "DD-r²SCAN": 107, "r²SCAN": 104}}], "agreement_of_the_methods": "Each of the defect's volumes and slopes has 3 methods. Of the 17 that aren't close to zero, they agree on every sign, and their range is a median 8% of the largest size. They agree on the order of the charges' volumes.", "series_in_HSE06": {"hydrostatic_pressure": {"volume_change_%": [-1.5, 0.0, 1.5], "pressure_GPa": [1.12, 0.0, -1.04], "band_gap_eV": [1.413, 1.285, 1.158], "charge_+1": {"change_in_formation_energy_meV": [68, 0, -63], "the_same_at_the_conduction_band_meV": [197, 0, -190], "mean_distance_from_Rh_to_its_4_nearest_Ga_Å": [2.588, 2.595, 2.603]}, "charge_0": {"change_in_formation_energy_meV": [66, 0, -62], "mean_distance_from_Rh_to_its_4_nearest_Ga_Å": [2.541, 2.548, 2.556]}, "charge_-1": {"change_in_formation_energy_meV": [72, 0, -73], "mean_distance_from_Rh_to_its_3_nearest_Ga_Å": [2.476, 2.473, 2.471]}, "(+1/0)_above_the_valence_band_eV": [0.78, 0.783, 0.785], "(0/-1)_above_the_valence_band_eV": [1.037, 1.03, 1.018]}, "biaxial_strain_on_(0 0 1)_unless_another_is_named": {"strain_%": [-2.0, -1.0, 0.0, 1.0, 2.0], "stress_GPa": [-2.67, -1.29, 0.0, 1.2, 2.32], "volume_change_per_unit_strain": 1.15, "band_gap_eV": [1.392, 1.342, 1.285, 1.114, 0.947], "rise_of_the_valence_top_beyond_its_mean_slope_meV": [82, 39, 0, 72, 141], "what_spin–orbit_coupling_would_add_to_that_rise_meV": [1, 1, 0, -29, -48], "charge_+1": {"change_in_formation_energy_meV": [183, 89, 0, 21, 36], "the_same_at_the_conduction_band_meV": [290, 147, 0, -150, -301], "mean_distance_from_Rh_to_its_4_nearest_Ga_Å": [2.584, 2.589, 2.595, 2.602, 2.608]}, "charge_0": {"plane": ["(0 1 0)", "(0 1 0)", null, "(0 0 1)", "(0 0 1)"], "change_in_formation_energy_meV": [-40, -15, 0, -83, -172], "mean_distance_from_Rh_to_its_4_nearest_Ga_Å": [2.531, 2.541, 2.548, 2.554, 2.561]}, "charge_-1": {"change_in_formation_energy_meV": [11, 13, 0, -131, -264], "mean_distance_from_Rh_to_its_3_nearest_Ga_Å": [2.486, 2.477, 2.473, 2.472, 2.473]}, "(+1/0)_above_the_valence_band_eV": [0.561, 0.679, 0.783, 0.679, 0.575], "(0/-1)_above_the_valence_band_eV": [1.081, 1.058, 1.03, 0.983, 0.938]}, "uniaxial_stress_along_[1 1 0]_unless_another_is_named": {"strain_%": [-1.0, 0.0, 1.0], "stress_GPa": [-1.25, 0.0, 1.19], "volume_change_per_unit_strain": 0.56, "band_gap_eV": [1.27, 1.285, 1.2], "rise_of_the_valence_top_beyond_its_mean_slope_meV": [59, 0, 34], "what_spin–orbit_coupling_would_add_to_that_rise_meV": [-24, 0, -7], "charge_+1": {"change_in_formation_energy_meV": [84, 0, 9], "the_same_at_the_conduction_band_meV": [69, 0, -76], "mean_distance_from_Rh_to_its_4_nearest_Ga_Å": [2.593, 2.595, 2.599]}, "charge_0": {"direction": ["[1 0 1]", null, "[1 1 0]"], "change_in_formation_energy_meV": [-18, 0, -41], "mean_distance_from_Rh_to_its_4_nearest_Ga_Å": [2.545, 2.548, 2.551]}, "charge_-1": {"direction": ["[1 1 0]", null, "[1 -1 0]"], "change_in_formation_energy_meV": [-36, 0, -69], "mean_distance_from_Rh_to_its_3_nearest_Ga_Å": [2.471, 2.473, 2.47]}, "(+1/0)_above_the_valence_band_eV": [0.682, 0.783, 0.733], "(0/-1)_above_the_valence_band_eV": [1.012, 1.03, 1.002]}}, "run_times": ["HSE06 relaxation and search for lower states of the perfect supercell, in the DFT code (256 atoms): 90 s on one H200.", "HSE06 relaxation and search for lower states, in the DFT code, 3 runs (257 atoms): 106 to 149 s each on one H100.", "HSE06 relaxations and searches for lower states under strain of the perfect supercell, in the DFT code, 6 runs (256 atoms): 164 to 315 s each on one H200.", "HSE06 relaxations and searches for lower states under strain, in the DFT code, 3 runs (257 atoms): 732 to 1,021 s each on one H100.", "DD-r²SCAN relaxation and search for lower states of the perfect supercell, in the DFT code (256 atoms): 122 s on one H200.", "DD-r²SCAN relaxation and search for lower states, in the DFT code, 3 runs (257 atoms): 134 to 154 s each on one H100.", "r²SCAN relaxation and search for lower states of the perfect supercell, in the DFT code (256 atoms): 281 s on 32 vCPUs (AMD EPYC).", "r²SCAN relaxation and search for lower states, in the DFT code, 3 runs (257 atoms): 768 to 1,198 s each on 32 vCPUs (AMD EPYC 9755, Intel Xeon 6975P-C)."]}